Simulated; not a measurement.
{"series": "Adsorption of the hydrides of Si, P, S and Cl on Ge(100)-(2×1), with one H on each dimer atom", "what_changes": "the element", "about": "These values are gathered from the members' own records, and the series may have further members that aren't given here. A pair of members is compared in the methods that have both. The methods disagree on it if two put it in opposite orders, each by more than any stated margin, and it's otherwise too close to tell if one is within that margin. Signs are counted likewise. A percentage is null where the mean size is within the margin. Agreement between methods doesn't show that they're right.", "quantities": [{"quantity": "adsorption energy, in eV", "methods_and_checks": ["Plane-wave PAW DFT, with one adsorbate in a periodic slab's cell. A learned potential proposed the poses, r²SCAN+rVV10 relaxed the best, and the other functionals took its lowest structure, which they relaxed again on metals and left as it was elsewhere, so another form may be lower in them. Each value is for the lowest structure found in which the adsorbate stays whole, counted from the clean slab and the free adsorbate, and is negative for binding. A member that reacted in every start, or in effect in its lowest structure, is missing. Reactions weren't searched for and no barrier was calculated, so a member with no remark on a lower product may be only metastable too. Members can also differ in their cell, as each one's coverage shows, and unlike surfaces in their slab's thickness and in how fully they're ended."], "members": [{"member": "SiH4", "note": "0.8 per nm²; no bond to the surface; its class is unchecked against measurements", "r²SCAN+rVV10": -0.21, "rev-vdW-DF2": -0.2, "RPBE-D3": -0.19, "HSE06-D3": -0.32, "ωB97M-V": -0.28}, {"member": "PH3", "note": "0.8 per nm²; no bond to the surface; its class is unchecked against measurements", "r²SCAN+rVV10": -0.23, "rev-vdW-DF2": -0.21, "RPBE-D3": -0.2, "HSE06-D3": -0.34, "ωB97M-V": -0.31}, {"member": "H2S", "note": "0.8 per nm²; no bond to the surface; its class is unchecked against measurements", "r²SCAN+rVV10": -0.22, "rev-vdW-DF2": -0.2, "RPBE-D3": -0.22, "HSE06-D3": -0.31, "ωB97M-V": -0.27}, {"member": "HCl", "note": "0.8 per nm²; no bond to the surface; its class is unchecked against measurements", "r²SCAN+rVV10": -0.2, "rev-vdW-DF2": -0.18, "RPBE-D3": -0.19, "HSE06-D3": -0.25, "ωB97M-V": -0.22}], "agreement": {"margin": 0.05, "all methods": {"on_each_member's_sign": {"agree": 4, "disagree": 0}, "on_each_pair's_order": {"agree": 0, "disagree": 0, "too_close_to_tell": 6}}, "rev-vdW-DF2 against r²SCAN+rVV10": {"on_each_member's_sign": {"agree": 4, "disagree": 0}, "on_each_pair's_order": {"agree": 0, "disagree": 0, "too_close_to_tell": 6}, "mean_difference": 0.0175, "mean_absolute_difference_as_percent_of_the_mean_size": 8.1, "mean_absolute_difference_in_changes_between_members_as_percent_of_their_mean_size": null}, "RPBE-D3 against r²SCAN+rVV10": {"on_each_member's_sign": {"agree": 4, "disagree": 0}, "on_each_pair's_order": {"agree": 0, "disagree": 0, "too_close_to_tell": 6}, "mean_difference": 0.015, "mean_absolute_difference_as_percent_of_the_mean_size": 7.0, "mean_absolute_difference_in_changes_between_members_as_percent_of_their_mean_size": null}, "HSE06-D3 against r²SCAN+rVV10": {"on_each_member's_sign": {"agree": 4, "disagree": 0}, "on_each_pair's_order": {"agree": 0, "disagree": 0, "too_close_to_tell": 6}, "mean_difference": -0.09, "mean_absolute_difference_as_percent_of_the_mean_size": 41.9, "mean_absolute_difference_in_changes_between_members_as_percent_of_their_mean_size": null}, "ωB97M-V against r²SCAN+rVV10": {"on_each_member's_sign": {"agree": 4, "disagree": 0}, "on_each_pair's_order": {"agree": 0, "disagree": 0, "too_close_to_tell": 6}, "mean_difference": -0.055, "mean_absolute_difference_as_percent_of_the_mean_size": 25.6, "mean_absolute_difference_in_changes_between_members_as_percent_of_their_mean_size": null}}}]}